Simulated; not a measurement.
{"formula": "Sr2CdO2Br2", "space_group": "C2/m", "property": "effective masses", "method": {"name": "r²SCAN without spin–orbit coupling or phonons, as the bare bands' conductivity masses, averaged over each edge's carriers at 300 K", "program": "The DFT code and BoltzTraP2 26.3.1", "known_error": "In our tests against HSE06 with spin–orbit coupling, r²SCAN's mean masses were 8% off for the electrons of 12 semiconductors and 13% off for the holes of nine, which were mostly too light."}, "notes": ["A carrier's mass is the harmonic mean over directions.", "The distance to the next band is the least at one k-point, among the states within 0.1 eV of the edge.", "Coordinates of k are in the reciprocal axes of the conventional cell.", "The remaining notes are on the crystal's structure and ground state.", "The gap in r²SCAN is typically 20 to 30% too narrow, by our tests."], "structure": {"cell": {"a": 12.226, "b": 4.031, "c": 7.83, "beta": 122.52}, "sites": [["Sr", "4i", 0.1966, 0, 0.7682], ["Cd", "2a", 0, 0, 0], ["O", "4i", 0.1857, 0, 0.0699], ["Br", "4i", 0.426, 0, 0.6449]], "relaxed_in": "r²SCAN", "starting_structure": "a guess, made by putting other elements into another crystal's structure, and relaxing or resizing it with learned potentials"}, "values": {"electron_mass_mₑ": 0.4, "electron_masses_by_direction_mₑ": {"at 9° from c": 0.38, "along b": 0.41, "at 9° from the normal to the bc plane": 0.42}, "electron_density_of_states_mass_mₑ": 0.39, "effective_density_of_conduction_states_at_300_K_per_cm3": 6.2e+18, "conduction_bottom_at": "Γ", "distance_to_the_next_conduction_band_eV": 2.04, "hole_mass_mₑ": 2.7, "hole_masses_by_direction_mₑ": {"along [10−1]": 1.3, "along b": 5.6, "at 22° from the normal to the ab plane": 7.7}, "hole_density_of_states_mass_mₑ": 5.8, "effective_density_of_valence_states_at_300_K_per_cm3": 3.5e+20, "valence_top_at": "near k = (0.79, 0, −0.71)", "distance_to_the_next_valence_band_eV": 0.03}, "ground_state": {"method": "r²SCAN", "program": "dft", "energy_above_hull_meV_per_atom": 0, "magnetic_order": "none"}, "run_times": {"this_property": ["r²SCAN single point with band energies, 2 runs (7 atoms, 60 k-points): 5 s (bands at 1 k-point) and 9 s (bands at 94 k-points) on 4 vCPUs (Intel Xeon).", "r²SCAN single point with band energies, 4 runs (7 atoms, 60 k-points): from 6 s (bands at 257 k-points) to 10 s (bands at 294 k-points) on 16 vCPUs (Intel Xeon), summing to 32 s.", "BoltzTraP2, band interpolation and Boltzmann transport (7 atoms, 5 bands, 605 irreducible k-points): 8 s on 4 vCPUs (AMD EPYC).", "Together these used 10 vCPU-minutes."]}}